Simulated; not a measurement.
{"film": "amorphous In–Ga–Zn oxide (In:Ga:Zn = 5:1:6)", "defect": "an oxygen vacancy", "series": "Oxygen vacancies in amorphous In–Ga–Zn oxide (In:Ga:Zn = 5:1:6), from site to site", "method": "Plane-wave PAW DFT in our DFT code, at the one k-point (¼, ¼, ¼) and at the film's own fixed lattice. r²SCAN found the structures, with the middle of a smooth cutoff at 330 eV in the searches and then at 540 eV. HSE06, DD-PBE0 and HISS are single points at those structures, at 510 eV. DD-PBE0 has 1/ε∞ = 0.256 of exact exchange, by the film's calculated ε∞, and HISS is a double range-separated hybrid. An even number of electrons was relaxed without spin, and then tested for a lower magnetic state in r²SCAN, but in the hybrids only at saddles with a narrow gap. \"HSE06, relaxed\" is no single point, but has each structure converged again in HSE06. At each charge DFT relaxed starting structures about the site, and for a full shell that stayed there a learned potential proposed more. The lowest form at the site was taken, which needn't be the lowest in the cell. Where hops were searched, it then settled, step by step, into any lower minimum that it reaches with its electrons kept, either over less than 0.2 eV or, if that minimum is no hop away, by a way no higher than its lowest hop. Values are for the settled form unless they say otherwise. A vacancy lies at that O site of the perfect film which is left over when all O are matched to those by the least movement, so it can move while trapped electrons stay on some of the same metals. An ionised one often settles at another site, and its main level then includes that move. Annealing, which wasn't done, would let an ionised one find lower sites and the glass close up further about it, and so raise its levels. A hop moves an O or H by over 1.5 Å to another site, or changes what an H is bonded to. It keeps any trapped electrons at every minimum and saddle on its way, and in r²SCAN has a barrier back of at least 0.15 eV. Its barrier is r²SCAN's highest saddle over the start, with no zero-point energy or correction for images. Where it has several, those within 0.1 eV of that one were tested too, and some lower ones, as where its prefactor is large. Its rate adds the waiting time over any of them that lengthens the wait by a quarter or more in some method. An untested one may still be the slowest. A rate is along that one way, and counts no time in any minimum but the start. A hop's end may fall further. A single hop may be undone, so these aren't the activation energies of diffusion. Climbing-image nudged elastic bands (NEBs) ran towards the likeliest neighbouring minima. A saddle was sought at each hump, and any that converged was relaxed down both sides, until saddles, or NEBs with no hump, joined the two ends, or a few rounds had run. The lowest hops found are given, with each sort of end in turn. Rates are from harmonic transition-state theory with quantum modes and no thermal expansion, times Skodje and Truhlar's tunnelling factor for a parabolic barrier. A prefactor is one saddle's rate divided by exp(−barrier/kT), so it includes the zero-point energy, which the barrier leaves out. Every method's rate has r²SCAN's prefactor, in which any other mode within 15 cm⁻¹ of zero counts as 15. The modes are the whole cell's, at the lower cutoff. Structures and charges are r²SCAN's. In, Ga and Zn count as bonded to O within 2.65, 2.35 and 2.5 Å, and to H within 2.45, 2.2 and 2.25. A bond to O is broken or made if it passes that by 0.15 Å on both sides. Coordinates are in Å from the O, the vacant site, the H or the middle of two H.", "film's_making": "The film is modelled by 7 cubic, periodic and stoichiometric cells of 162 atoms, with no surface and no hydrogen of their own. A learned potential cooled each from a melt, at 10 K/ps from 1,900 to 700 K, at no pressure. 1 more of this film's cells was dropped for beginning to crystallise. r²SCAN relaxed the cells to zero pressure, though a cube keeps a shear stress of about 1 GPa, and aged them: it put a vacancy (neutral, and +2) or a proton at each O, or a hydride beside each metal atom, relaxed, undid that and relaxed again, and kept any form that was over 0.04 eV lower with no O–O or metal–metal bond. A wider search can still find lower ones. A sputtered or ALD film isn't made so, and its structure may differ.", "known_errors": "At 34 sites r²SCAN's search was repeated with twice the effort and another seed. Of their 50 lowest barriers, 37 stayed within 0.05 eV. The rest moved by a median of 24%, and three several-fold, mostly as the defect began in another form. At the full cutoff and with opposite finite differences, 12 hops' r²SCAN prefactors moved by 0.08 of a decade (root mean square; 20%), but the harmonic approximation itself wasn't tested. Converged again in cells eight times as large, in r²SCAN at the lower cutoff, 61 barriers moved by 0.10 eV (root mean square; 12% of their mean), and most where the defect rearranges the film widely. Nine more had saddles whose filled level lay over r²SCAN's conduction edge or within 0.3 eV of it, and at least four of those ionised. Even with their electrons kept at the defect, the nine fell by 25% on average (17% in HSE06 at those structures), and two by over 75%. At the same structures, 31 r²SCAN barriers differed in VASP by 0.05 eV (root mean square; 6%). Against the RPA at the same structures, 36 barriers of defects with H were on average 12% lower in r²SCAN, and 7 to 8% in HSE06 and DD-PBE0, while HISS's scattered by 12%. For 24 of bare vacancies, the root mean square difference was 5% in HSE06 and DD-PBE0, 10% in r²SCAN and 14% in HISS. ", "lab_check": "We found no measured barrier or rate that is known to be this defect's, so these values are unchecked. Models of films' anneals and transistors' drift that were built on like calculations have missed their tests against measurements.", "cell": {"atoms": "In30 Ga6 Zn36 O90", "side_Å": 12.78, "film's_density_g/cm³": 6.14}, "site": "cell 5, site 156 (Zn4), an O that was chosen at random, apart from its cell's others", "charges": [{"charge": "+2", "start": {"vacant_O_site_in_the_perfect_film": {"its_metals_(and_how_many_O_each_has)": "Zn at 1.95 Å (4 O), Zn at 2.01 Å (5 O), Zn at 2.04 Å (4 O), Zn at 2.07 Å (4 O)", "Bader_charge_e": -1.29, "electron's_potential_energy_over_the_mean_at_O_eV": 0.22}}, "search": "13 relaxations at neighbouring places, 23 NEBs and 23 saddles", "hops": [{"hop": "the vacancy moves", "saddles_on_the_way": 1, "film's_change": {"furthest_move": "O by 1.98 Å", "move_over_0.5_Å": "2 O and 3 Zn", "bonds_broken": "1 In–O and 3 Zn–O", "bonds_made": "3 Zn–O"}, "saddle": {"its_unstable_mode_moves_most": "O", "moving_O's_metals": "Zn at 1.91 Å (4 O), Zn at 1.96 Å (5 O), Zn at 1.99 Å (5 O)", "atoms_within_3.5_Å_of_the_moving_O_xyz": "O 0.00 0.00 0.00; Zn 1.65 0.75 -0.62; Zn -1.57 -1.16 0.10; Zn -1.03 1.68 0.30; O 1.09 2.36 0.47; Zn 0.22 -0.64 2.63; O -1.64 -0.85 2.12; O -1.66 -1.62 -1.84; In 0.20 -1.09 -2.75; O -2.94 0.32 -0.38; O 1.95 0.08 -2.50; Zn 0.68 -3.26 -0.30; O -1.04 -3.14 0.62; O 1.53 -2.51 -1.84", "imaginary_wavenumber_cm⁻¹": 121}, "end": {"metals_about_the_emptied_site": "InZn3"}, "end_over_the_start_eV": {"r²SCAN": -0.53, "HSE06": -0.6, "DD-PBE0": -0.59, "HISS": -0.58, "HSE06, relaxed": -0.59}, "barrier_eV": {"r²SCAN": 0.31, "HSE06": 0.27, "DD-PBE0": 0.27, "HISS": 0.29, "HSE06, relaxed": 0.27}, "barrier's_range_across_methods": {"eV": 0.05, "percent_of_their_mean": 16}, "zero-point_change_eV": 0.0, "rates": {"100 °C": {"prefactor_THz": 10.0, "log10_of_the_rate_per_second": {"r²SCAN": 8.8, "HSE06": 9.4, "DD-PBE0": 9.3, "HISS": 9.1, "HSE06, relaxed": 9.3}, "range_in_decades": 0.6}, "250 °C": {"prefactor_THz": 10.0, "log10_of_the_rate_per_second": {"r²SCAN": 10.0, "HSE06": 10.5, "DD-PBE0": 10.4, "HISS": 10.2, "HSE06, relaxed": 10.4}, "range_in_decades": 0.4}, "400 °C": {"prefactor_THz": 11.0, "log10_of_the_rate_per_second": {"r²SCAN": 10.7, "HSE06": 11.0, "DD-PBE0": 11.0, "HISS": 10.9, "HSE06, relaxed": 11.0}, "range_in_decades": 0.3}}}, {"hop": "the vacancy moves", "saddles_on_the_way": 2, "film's_change": {"furthest_move": "O by 2.59 Å", "move_over_0.5_Å": "4 O and 4 Zn", "bonds_broken": "2 In–O, 1 Ga–O and 3 Zn–O", "bonds_made": "6 Zn–O"}, "saddle": {"its_unstable_mode_moves_most": "O", "moving_O's_metals": "Zn at 1.85 Å (4 O), Zn at 1.88 Å (5 O), Zn at 1.93 Å (4 O)", "atoms_within_3.5_Å_of_the_moving_O_xyz": "O 0.00 0.00 0.00; Zn 1.11 -0.58 1.36; Zn -1.09 -0.66 -1.38; Zn -0.57 1.81 -0.38; O -0.71 1.37 -2.31; O -0.79 -2.69 -0.65; O 0.14 -2.07 2.16; O 1.23 2.70 -0.93; O 1.57 0.75 2.64; In -1.66 -2.43 1.25; O -2.24 2.25 0.50; Zn 1.14 1.71 -2.57; Zn 0.92 -2.80 -1.65; O -3.09 0.03 -1.56", "imaginary_wavenumber_cm⁻¹": 53}, "end": {"metals_about_the_emptied_site": "InZn3"}, "end_over_the_start_eV": {"r²SCAN": 0.1, "HSE06": 0.19, "DD-PBE0": 0.19, "HISS": 0.34, "HSE06, relaxed": 0.18}, "barrier_eV": {"r²SCAN": 1.05, "HSE06": 1.13, "DD-PBE0": 1.13, "HISS": 1.18, "HSE06, relaxed": 1.12}, "barrier's_range_across_methods": {"eV": 0.13, "percent_of_their_mean": 12}, "zero-point_change_eV": -0.03, "rates": {"100 °C": {"prefactor_THz": 550.0, "log10_of_the_rate_per_second": {"r²SCAN": 0.6, "HSE06": -0.5, "DD-PBE0": -0.6, "HISS": -1.2, "HSE06, relaxed": -0.4}, "range_in_decades": 1.8}, "250 °C": {"prefactor_THz": 560.0, "log10_of_the_rate_per_second": {"r²SCAN": 4.7, "HSE06": 3.9, "DD-PBE0": 3.8, "HISS": 3.4, "HSE06, relaxed": 4.0}, "range_in_decades": 1.3}, "400 °C": {"prefactor_THz": 570.0, "log10_of_the_rate_per_second": {"r²SCAN": 6.9, "HSE06": 6.3, "DD-PBE0": 6.3, "HISS": 5.9, "HSE06, relaxed": 6.4}, "range_in_decades": 1.0}}}, {"hop": "the vacancy moves", "saddles_on_the_way": 2, "film's_change": {"furthest_move": "O by 3.46 Å", "move_over_0.5_Å": "1 O and 2 Zn", "bonds_broken": "2 In–O and 2 Zn–O", "bonds_made": "3 Zn–O"}, "saddle": {"its_unstable_mode_moves_most": "O", "moving_O's_metals": "Zn at 1.82 Å (3 O), Zn at 1.95 Å (4 O), Zn at 1.97 Å (4 O)", "atoms_within_3.5_Å_of_the_moving_O_xyz": "O 0.00 0.00 0.00; Zn -0.83 1.29 0.98; Zn -0.54 -1.11 -1.51; Zn 1.82 -0.73 -0.17; O 0.98 -2.28 -1.09; O 2.08 -1.05 1.71; O -2.44 -1.32 -0.96; O -2.75 0.84 0.70; In 0.30 -1.83 2.47; Zn -2.82 0.68 -1.46; O 2.88 0.09 -1.54; O -0.18 2.28 2.40; O 0.01 -0.67 -3.34; Zn 0.18 2.64 -2.27", "imaginary_wavenumber_cm⁻¹": 125}, "end": {"metals_about_the_emptied_site": "In2Zn"}, "end_over_the_start_eV": {"r²SCAN": 0.36, "HSE06": 0.39, "DD-PBE0": 0.41, "HISS": 0.57, "HSE06, relaxed": 0.4}, "barrier_eV": {"r²SCAN": 1.2, "HSE06": 1.24, "DD-PBE0": 1.26, "HISS": 1.38, "HSE06, relaxed": 1.25}, "barrier's_range_across_methods": {"eV": 0.18, "percent_of_their_mean": 14}, "zero-point_change_eV": -0.03, "rates": {"100 °C": {"prefactor_THz": 19.0, "log10_of_the_rate_per_second": {"r²SCAN": -3.0, "HSE06": -3.5, "DD-PBE0": -3.8, "HISS": -5.4, "HSE06, relaxed": -3.7}, "range_in_decades": 2.4}, "250 °C": {"prefactor_THz": 17.0, "log10_of_the_rate_per_second": {"r²SCAN": 1.7, "HSE06": 1.3, "DD-PBE0": 1.1, "HISS": -0.1, "HSE06, relaxed": 1.2}, "range_in_decades": 1.7}, "400 °C": {"prefactor_THz": 17.0, "log10_of_the_rate_per_second": {"r²SCAN": 4.2, "HSE06": 3.9, "DD-PBE0": 3.8, "HISS": 2.9, "HSE06, relaxed": 3.8}, "range_in_decades": 1.3}}}]}, {"charge": "0", "start": {"vacant_O_site_in_the_perfect_film": {"its_metals_(and_how_many_O_each_has)": "Zn at 1.95 Å (4 O), Zn at 2.01 Å (5 O), Zn at 2.04 Å (4 O), Zn at 2.07 Å (4 O)", "Bader_charge_e": -1.29, "electron's_potential_energy_over_the_mean_at_O_eV": 0.22}, "trapped_electrons": {"of_the_highest_filled_level": "Zn with 3 O has 15% (and gains 0.45 e), Zn with 3 O has 15% (and gains 0.40 e), Zn with 3 O has 13% (and gains 0.34 e)", "closest_of_those_metals": "Zn–Zn at 2.60 Å, against 3.33 in the perfect film"}}, "search": "14 relaxations at neighbouring places, 14 NEBs and 16 saddles", "ionising": "It can give electrons to the conduction band. In r²SCAN the lowest such way found has its top 0.08 eV over the start. That is only an upper bound, and has no rate, since the band lies well over its true edge at this k-point.", "hops": "None with a converged saddle and its electrons trapped all the way was found within about 3.5 eV, which doesn't show that there is none."}], "note_on_the_runs": "A run of rough relaxations has up to four, with the time of all and the steps of the longest.", "run_times": ["rough r²SCAN relaxations of a search, in our DFT code, 8 runs (161 atoms): 43 to 347 s each on 8 vCPUs (AMD EPYC, Intel Xeon).", "rough r²SCAN bands, with their saddles and descents, in our DFT code, 37 runs (161 atoms): 86 to 1,156 s each on 8 vCPUs (AMD EPYC, Intel Xeon).", "r²SCAN saddle search and single point, in our DFT code, 4 runs (161 atoms): 183 to 342 s each on 8 vCPUs (AMD EPYC, Intel Xeon).", "single points in HSE06, DD-PBE0, HISS, with the search for lower states, in our DFT code (161 atoms): 38 s on one H100.", "HSE06 saddle search and single point, in our DFT code, 3 runs (161 atoms): 26 to 31 s each on one H200.", "r²SCAN relaxation and single point, in our DFT code, 3 runs (161 atoms): 144 to 208 s each on 8 vCPUs (AMD EPYC).", "single points in HSE06, DD-PBE0, HISS, with the search for lower states, in our DFT code, 5 runs (161 atoms): 36 to 58 s each on one H200.", "HSE06 relaxation and single point, in our DFT code, 2 runs (161 atoms): 19 to 20 s each on one H200.", "the whole cell's rough r²SCAN force constants, by finite differences, in our DFT code, 4 runs (161 atoms): 145 to 155 s each on one H200.", "HSE06 relaxation and single point, in our DFT code (161 atoms): 22 s on one H100."]}